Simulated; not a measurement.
{"series": "Single impacts of an atom at 5 eV on bare Mo(110), along the normal, aimed at a point 0.1 Å from the highest Mo atom", "what_changes": "the projectile", "about": "These values are gathered from the members' own records, and the series may have further members that aren't given here. A pair of members is compared in the methods that have both. The methods disagree on it if two put it in opposite orders, each by more than any stated margin, and it's otherwise too close to tell if one is within that margin. Signs are counted likewise. A percentage is null where the mean size is within the margin. Agreement between methods doesn't show that they're right.", "quantities": [{"quantity": "the share of its energy that the projectile takes away, in %", "methods_and_checks": ["Each value is from one trajectory of a neutral atom into a slab at rest, by Born–Oppenheimer dynamics in VASP in the functional that is named. It hasn't been checked against measurements. The periodic cells are small, which can change what leaves and the damage. Such cells were tested against much larger ones with Ar, on a learned potential. Where either cell lost an atom off its top, both lost as many in about 70%. The counts of broken bonds differed by 28% of their mean. Bonds are judged by distance."], "members": [{"member": "H", "note": "In r²SCAN: The H is reflected, and keeps 4.77 eV (95.5% of its energy). Nothing else leaves within 74 fs. No bond is left broken or new. The share leaves out the H's loss to the metal's electrons, which may well be the larger. Its own record lists a doubt.", "r²SCAN": 95.5}, {"member": "F", "note": "In r²SCAN: The F is reflected, and keeps 1.86 eV (37.1% of its energy). Nothing else leaves within 111 fs. No bond is left broken or new. Its own record lists a doubt.", "r²SCAN": 37.1}, {"member": "Cl", "note": "In r²SCAN: The Cl is reflected, but lacks 0.22 eV along the normal to get away, and so would fall back and probably bond, which wasn't followed. Nothing else leaves within 157 fs. No bond is left broken or new. Its own record lists a doubt.", "r²SCAN": 0.0}]}, {"quantity": "the projectile's greatest depth beneath the host's highest atom, in Å", "methods_and_checks": ["Each value is from one trajectory of a neutral atom into a slab at rest, by Born–Oppenheimer dynamics in VASP in the functional that is named. It hasn't been checked against measurements."], "members": [{"member": "H", "note": "Its own record lists a doubt.", "r²SCAN": -1.06}, {"member": "F", "note": "Its own record lists a doubt.", "r²SCAN": -1.37}, {"member": "Cl", "note": "Its own record lists a doubt.", "r²SCAN": -1.66}]}, {"quantity": "the greatest kinetic energy of any of the slab's atoms, in eV", "methods_and_checks": ["Each value is from one trajectory of a neutral atom into a slab at rest, by Born–Oppenheimer dynamics in VASP in the functional that is named. It hasn't been checked against measurements."], "members": [{"member": "H", "note": "Its own record lists a doubt.", "r²SCAN": 0.23}, {"member": "F", "note": "Its own record lists a doubt.", "r²SCAN": 3.48}, {"member": "Cl", "note": "Its own record lists a doubt.", "r²SCAN": 4.75}]}, {"quantity": "the potential energy at the step with the greatest force on the projectile, in eV", "methods_and_checks": ["Single points in VASP on structures from one r²SCAN trajectory for each member, counted from the slab at rest and the projectile far away. All the methods share those structures, and what an impact leaves is partly chance, so their agreement doesn't make a jump between members a trend. No such energy has been checked against a measurement."], "members": [{"member": "H", "note": "Its own record lists a doubt.", "r²SCAN": 4.94, "r²SCAN+rVV10": 4.93, "PBEsol": 4.86, "RPBE": 5.16}, {"member": "F", "note": "Its own record lists a doubt.", "r²SCAN": 4.09, "r²SCAN+rVV10": 4.0, "PBEsol": 3.46, "RPBE": 4.61}, {"member": "Cl", "note": "Its own record lists a doubt.", "r²SCAN": 3.47, "r²SCAN+rVV10": 3.29, "PBEsol": 2.85, "RPBE": 4.01}], "agreement": {"margin": 0.2, "all methods": {"on_each_member's_sign": {"agree": 3, "disagree": 0}, "on_each_pair's_order": {"agree": 3, "disagree": 0}}, "r²SCAN+rVV10 against r²SCAN": {"on_each_member's_sign": {"agree": 3, "disagree": 0}, "on_each_pair's_order": {"agree": 3, "disagree": 0}, "mean_difference": -0.0933, "mean_absolute_difference_as_percent_of_the_mean_size": 2.2, "mean_absolute_difference_in_changes_between_members_as_percent_of_their_mean_size": 11.6}, "PBEsol against r²SCAN": {"on_each_member's_sign": {"agree": 3, "disagree": 0}, "on_each_pair's_order": {"agree": 3, "disagree": 0}, "mean_difference": -0.443, "mean_absolute_difference_as_percent_of_the_mean_size": 10.6, "mean_absolute_difference_in_changes_between_members_as_percent_of_their_mean_size": 37.4}, "RPBE against r²SCAN": {"on_each_member's_sign": {"agree": 3, "disagree": 0}, "on_each_pair's_order": {"agree": 3, "disagree": 0}, "mean_difference": 0.427, "mean_absolute_difference_as_percent_of_the_mean_size": 10.2, "mean_absolute_difference_in_changes_between_members_as_percent_of_their_mean_size": 21.8}}}]}